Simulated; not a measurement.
{"formula": "Ca3Gd4O9", "space_group": "R3", "property": "surface energy and band edges", "of": {"face": "(0 1 -1 2)", "terminations": ["O, with Ca at 0.25 Å, O at 0.62 Å and Ca at 0.87 Å beneath it as cut", "O, with Ca at 0.27 Å, O at 0.66 Å and Gd at 0.84 Å beneath it as cut"]}, "method": {"name": "r²SCAN on a slab", "program": "dft"}, "notes": ["The cut breaks 9.4 Ca–O (2.27 to 2.75 Å) and 5.6 Gd–O (2.21 to 2.24 Å) bonds per nm², for the two new faces together.", "The slab's two sides differ, so its energy and stress are their means, and any pair of numbers is in the order of the terminations.", "The slab is bare and stoichiometric. A learned potential (PET-OMat, with Tb for Gd) chose its cut.", "The remaining notes are on the crystal's structure and ground state.", "The gap in r²SCAN is typically 20 to 30% too narrow, by our tests.", "r²SCAN can choose the wrong magnetic order, or give one to a crystal that really has none."], "caution": "Some of these results are doubtful; see the notes after them.", "structure": {"cell": {"a": 5.839, "c": 25.449}, "sites": [["Ca", "3a", 0, 0, 0], ["Ca", "3a", 0, 0, 0.1812], ["Ca", "3a", 0, 0, 0.5652], ["Gd", "3a", 0, 0, 0.3083], ["Gd", "3a", 0, 0, 0.4352], ["Gd", "3a", 0, 0, 0.7425], ["Gd", "3a", 0, 0, 0.8732], ["O", "9b", 0.023, 0.6506, 0.0372], ["O", "9b", 0.0411, 0.3372, 0.9236], ["O", "9b", 0.0436, 0.7079, 0.485]], "relaxed_in": "r²SCAN", "starting_structure": "a guess, made by putting other elements into a known structure and scaling its cell", "slab": {"atoms": 160, "thickness_A": 23.5, "surface_cell": {"a": 5.84, "b": 18.26, "gamma": 90.0}}}, "values": {"mean_surface_energy_J_per_m2": null, "ionisation_energy_eV": null, "electron_affinity_eV": null}, "ground_state": {"method": "r²SCAN", "program": "dft", "energy_above_hull_meV_per_atom": 143, "magnetic_order": "antiferromagnetic", "kind_of_order_is_decided_in_this_method": false}, "notes_on_the_results": {"notes": ["As cut, the slab has an electric field inside, from a polar cut or from charge that passes between its sides, and it wasn't relaxed. Another termination of this face needn't have one. Such a field tilts a slab's levels, and makes its energy depend on its thickness. So its figures are unreliable, and none is given as a value.", "The remaining notes are on the crystal's structure and ground state.", "The crystal's relaxation moved far from the starting structure.", "The magnetic order is undecided, since the lowest states are too close to rank with confidence.", "The gap depends on the order: in r²SCAN and on the same k-points, another state, with a net moment of 14.0 μB per formula unit, has a gap that is 0.17 eV narrower."], "on_the_method": {"known_error": "None applies, since it gives no value."}}, "run_times": {"this_property": ["The learned potential PET-OMat, first guess at the structure, which DFT may not use (32 atoms): 10 s on 4 vCPUs (AMD EPYC).", "The learned potential PET-OMat, screening and relaxations of candidate slabs, 7 runs: from 10 s (at most 96 atoms) to 6.1 min (at most 200 atoms, 8 faces) on 16 vCPUs, summing to 20 min.", "r²SCAN single point, 28 runs (spin-polarised): from 21 s (32 atoms, 32 k-points) to 26 min (160 atoms, 8 k-points, cell with vacuum) on 16 vCPUs, summing to 2.6 h.", "r²SCAN single point, 8 runs (spin-polarised, cell with vacuum): from 16 min to 51 min (both of those: 160 atoms, 30 k-points) on 32 vCPUs, summing to 3.6 h.", "r²SCAN relaxation in a fixed cell, 5 runs (3 k-points, spin-polarised, cell with vacuum): from 92 s (96 atoms, 6 steps) to 8.9 min (160 atoms, 11 steps) on 16 vCPUs, summing to 27 min.", "r²SCAN relaxation in a fixed cell, 2 runs (spin-polarised, cell with vacuum): 6.7 min (192 atoms, 3 k-points, 7 steps) and 23 min (160 atoms, 14 k-points, 6 steps) on 32 vCPUs (AMD EPYC).", "r²SCAN single point with band energies, 2 runs (spin-polarised, cell with vacuum): 14 min (160 atoms, 10 k-points, bands at 22 k-points) and 45 min (192 atoms, 5 k-points, bands at 14 k-points) on 16 vCPUs.", "r²SCAN single point with band energies (160 atoms, 30 k-points, bands at 14 k-points, spin-polarised, cell with vacuum): 22 min on 32 vCPUs (AMD EPYC).", "r²SCAN single point with band energies (32 atoms, 16 k-points, bands at 1 k-point, spin-polarised): 35 s on 4 vCPUs (Intel Xeon).", "HSE06 single point with band energies (32 atoms, 16 k-points, bands at 1 k-point, spin-polarised): 1.9 min on 16 vCPUs (AMD EPYC).", "HSE06 single point (96 atoms, 4 k-points, spin-polarised, cell with vacuum): 6.9 min on 32 vCPUs (AMD EPYC).", "Together these used 219 vCPU-hours.", "These runs were for 9 cuts of its faces together."]}}